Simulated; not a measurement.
{"formula": "Ti2V2Pd", "space_group": "I4/mmm", "property": "orbital make-up of the electronic states", "method": {"name": "r²SCAN, with Löwdin's projections of the states", "program": "our DFT code", "known_error": "In our tests on 61 crystals, our DFT code and VASP agreed within 0.05 eV on a centre and 1 point on a share nine times in ten, but another choice of orbitals often changes a share by 10 to 60% of itself, and typically moves a centre by 0.1 eV, or by 0.3 for an early metal's d and 0.7 for a metal's p."}, "notes": ["Our DFT code projects the states on free atoms' orbitals, made orthogonal by Löwdin's method, and our own script averages over energy, so counts and shares are approximate.", "A shell's centre is the mean energy of the middle 80% of its filled states, over all its element's atoms, and its marks are the means around their 10% and 90% points. Its count includes its share of the bonds, so a formally empty shell has one too.", "Energies are from the Fermi level, and states are counted down to −12 eV, or −17 for Ti 3d and V 3d. A shell may have gaps between its marks, so its centre is a mean and needn't be a level. Weight in a distant band can pull a mark far out, and the centre too.", "Densities of states are of both spins, and are converged to about 5%, except beside narrow peaks and in dips. Those at the Fermi level are averaged over about 0.1 eV, so beside a steep edge they take in its tail.", "The rest of the states lies in shells that aren't named, such as most elements' outer s, or in no orbital, as between the atoms. Most metals' empty p shells aren't projected on, so their neighbours' counts and shares take in part of that weight."], "structure": {"cell": {"a": 3.076, "c": 15.589}, "sites": [["Ti", "4e", 0, 0, 0.3936], ["V", "4e", 0, 0, 0.2065], ["Pd", "2a", 0, 0, 0]], "relaxed_in": "r²SCAN", "starting_structure": "a guess, made by putting other elements into another crystal's structure, and relaxing or resizing it with learned potentials"}, "values": {"filled_shells": {"Ti 3d": {"electrons_per_atom": 2.9, "centre_eV": -1.61, "lower_mark_eV": -4.2, "upper_mark_eV": -0.3}, "V 3d": {"electrons_per_atom": 4.0, "centre_eV": -1.27, "lower_mark_eV": -2.7, "upper_mark_eV": -0.3}, "Pd 4d": {"electrons_per_atom": 9.2, "centre_eV": -4.12, "lower_mark_eV": -5.0, "upper_mark_eV": -2.6}}, "states_at_the_fermi_level_per_eV_per_atom": 0.89, "mean_states_per_eV_per_atom_in_ranges_from_the_fermi_level": {"−1.5 to 0 eV": 1.3, "−0.3 to 0 eV": 1.07, "0 to 0.3 eV": 0.85, "0 to 1.5 eV": 1.13}, "shares_at_the_fermi_level_percent": {"V 3d": 48, "Ti 3d": 34, "Pd 4d": 4, "the rest": 14}, "states_at_the_fermi_level_per_eV_per_atom_of_its_element": {"Ti 3d": 0.77, "V 3d": 1.08, "Pd 4d": 0.16}}, "ground_state": {"method": "r²SCAN", "program": "our DFT code", "energy_above_hull_meV_per_atom": 0, "magnetic_order": "none"}, "notes_on_the_results": {"notes": ["Within 1.5 eV of the Fermi level the density of states, per eV and atom and averaged over about 0.1 eV, is highest (1.99) at −0.90 eV. It stays above half of that from −1.23 to −0.12 eV. Within 1.5 eV of the Fermi level it is lowest (0.70) at +0.45 eV."]}, "run_times": {"this_property": ["Our DFT code, r²SCAN single point with density of states (5 atoms, 12×12×12 k-mesh, 22×22×22 k-mesh for the density of states): 18 s on 16 vCPUs (AMD EPYC)."]}}